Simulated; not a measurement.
{"formula": "Ti5MoMn6", "space_group": "Immm", "property": "magnetic ground state among collinear orders", "method": {"name": "r²SCAN", "program": "dft", "known_error": "On metals of V to Ni other than oxides and halides in our tests, it told rightly whether a magnet has a net moment or is an antiferromagnet in 82 of 96, made strong magnets' net moments 14% too large on average, and gave moments to 13 of 22 that have no magnetic order. Its competing phases and elements may have used any of our builds. Put on one zero, their energies agreed within 0.13 meV per atom in nine of ten, but about one magnetic run in fifty ended in another state."}, "notes": ["The moments are spins alone, and a site's is that within a sphere whose radius is about 0.4 of its atom's shortest bond.", "A label such as Ti1 counts that element's sites, in the structure's order.", "Moments that are too large can reverse the polarisation's sign, as they do in iron.", "In our tests r²SCAN made most magnetic metals' net moments too large, a few by over half. A weak moment can be several times too large, and even a large one may not be real."], "caution": "Some of these results are doubtful; see the notes after them.", "structure": {"cell": {"a": 4.229, "b": 5.98, "c": 12.669}, "sites": [["Ti", "2a", 0, 0, 0], ["Ti", "4i", 0, 0, 0.3304], ["Ti", "4j", 0.5, 0, 0.166], ["Mo", "2d", 0.5, 0, 0.5], ["Mn", "4h", 0, 0.2443, 0.5], ["Mn", "8l", 0, 0.253, 0.1642]], "relaxed_in": "r²SCAN", "starting_structure": "a guess, made by putting other elements into another crystal's structure, and relaxing or resizing it with learned potentials"}, "values": {"magnetic_order": "ferrimagnetic", "kind_of_order_is_decided_in_this_method": true, "net_moment_μB_per_formula_unit": 3.09, "magnetisation_T": 0.22, "site_moments_μB": {"Ti1": -0.61, "Ti2": -0.61, "Ti3": -0.6, "Mo": -0.68, "Mn1": 1.35, "Mn2": 1.36}, "spin_polarisation_at_fermi_level_percent": -74, "list_of_orders": [{"order": "the ground state's order (spins opposed in all of the Mn2–Mo pairs at 2.55 Å, all of the Mn2–Ti2 pairs at 2.58 Å, none of the Mn1–Mn1 pairs at 2.92 Å and none of the Mn1–Mn2 pairs at 2.97 Å)", "energy_meV_per_magnetic_atom": 0}, {"order": "spins opposed in all of the Mn2–Mo pairs at 2.55 Å, 2/3 of the Mn2–Ti2 pairs at 2.58 Å, none of the Mn1–Mn1 pairs at 2.92 Å and none of the Mn1–Mn2 pairs at 2.97 Å (0.3 to 0.6 μB on Ti)", "energy_meV_per_magnetic_atom": 31}, {"order": "spins opposed in all of the Mn1–Mn1 pairs at 2.92 Å and none of the Mn1–Mn2 pairs at 2.97 Å (no moment on Ti, no moment on Mo and 0.9 μB on only 2/3 of the Mn)", "energy_meV_per_magnetic_atom": 71}]}, "ground_state": {"method": "r²SCAN", "program": "dft", "energy_above_hull_meV_per_atom": 39}, "notes_on_the_results": {"notes": ["By their coarse meshes of k-points, the list's energies can be several meV off.", "The polarisation is averaged over about 0.1 eV, and is negative since it favours the minority spin.", "Spins are opposed in all of the Mn2–Mo pairs at 2.55 Å and in all of the Mn1–Mo pairs at 2.57 Å.", "This is the lowest state found from 90 collinear starts. The list's distances and energies, per Mo or Mn atom, are from rougher runs with fewer k-points, on the structure relaxed from parallel spins. Some spins of a parallel start turned over by themselves, so there is no relaxed parallel state to compare with. The list leaves out further states, from +75 up."]}}